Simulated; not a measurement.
{"series": "Adsorption of the compounds MH4 on α-cristobalite SiO₂(101) with 4.9 Si–CH₃ per nm²", "what_changes": "the central atom M", "about": "These values are gathered from the members' own records, and the series may have further members that aren't given here. A pair of members is compared in the methods that have both. The methods disagree on it if two put it in opposite orders, each by more than any stated margin, and it's otherwise too close to tell if one is within that margin. Signs are counted likewise. A percentage is null where the mean size is within the margin. Agreement between methods doesn't show that they're right.", "quantities": [{"quantity": "adsorption energy, in eV", "methods_and_checks": ["Plane-wave PAW DFT, with one adsorbate in a periodic slab's cell. A learned potential proposed the poses, r²SCAN+rVV10 relaxed the best, and the other functionals took its lowest structure, which they relaxed again on metals and left as it was elsewhere, so another form may be lower in them. Each value is for the lowest structure found in which the adsorbate stays whole, counted from the clean slab and the free adsorbate, and is negative for binding. A member that reacted in every start, or in effect in its lowest structure, is missing. Reactions weren't searched for and no barrier was calculated, so a member with no remark on a lower product may be only metastable too. Members can also differ in their cell, as each one's coverage shows, and unlike surfaces in their slab's thickness and in how fully they're ended."], "members": [{"member": "CH4", "note": "0.6 per nm²; no bond to the surface; its class is unchecked against measurements", "r²SCAN+rVV10": -0.13, "rev-vdW-DF2": -0.12, "RPBE-D3": -0.17, "HSE06-D3": -0.15, "ωB97M-V": -0.15}, {"member": "SiH4", "note": "0.6 per nm²; no bond to the surface; its class is unchecked against measurements", "r²SCAN+rVV10": -0.16, "rev-vdW-DF2": -0.15, "RPBE-D3": -0.19, "HSE06-D3": -0.22, "ωB97M-V": -0.2}, {"member": "GeH4", "note": "0.6 per nm²; no bond to the surface; its class is unchecked against measurements", "r²SCAN+rVV10": -0.17, "rev-vdW-DF2": -0.15, "RPBE-D3": -0.19, "HSE06-D3": -0.23, "ωB97M-V": -0.21}], "agreement": {"margin": 0.05, "all methods": {"on_each_member's_sign": {"agree": 3, "disagree": 0}, "on_each_pair's_order": {"agree": 0, "disagree": 0, "too_close_to_tell": 3}}, "rev-vdW-DF2 against r²SCAN+rVV10": {"on_each_member's_sign": {"agree": 3, "disagree": 0}, "on_each_pair's_order": {"agree": 0, "disagree": 0, "too_close_to_tell": 3}, "mean_difference": 0.0133, "mean_absolute_difference_as_percent_of_the_mean_size": 8.7, "mean_absolute_difference_in_changes_between_members_as_percent_of_their_mean_size": null}, "RPBE-D3 against r²SCAN+rVV10": {"on_each_member's_sign": {"agree": 3, "disagree": 0}, "on_each_pair's_order": {"agree": 0, "disagree": 0, "too_close_to_tell": 3}, "mean_difference": -0.03, "mean_absolute_difference_as_percent_of_the_mean_size": 19.6, "mean_absolute_difference_in_changes_between_members_as_percent_of_their_mean_size": null}, "HSE06-D3 against r²SCAN+rVV10": {"on_each_member's_sign": {"agree": 3, "disagree": 0}, "on_each_pair's_order": {"agree": 0, "disagree": 0, "too_close_to_tell": 3}, "mean_difference": -0.0467, "mean_absolute_difference_as_percent_of_the_mean_size": 30.4, "mean_absolute_difference_in_changes_between_members_as_percent_of_their_mean_size": null}, "ωB97M-V against r²SCAN+rVV10": {"on_each_member's_sign": {"agree": 3, "disagree": 0}, "on_each_pair's_order": {"agree": 0, "disagree": 0, "too_close_to_tell": 3}, "mean_difference": -0.0333, "mean_absolute_difference_as_percent_of_the_mean_size": 21.7, "mean_absolute_difference_in_changes_between_members_as_percent_of_their_mean_size": null}}}]}